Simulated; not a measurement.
{"formula": "Ta2SiTe4", "space_group": "P2_1/c", "property": "Bader charges", "method": {"name": "r²SCAN+rVV10, with Bader's analysis of the density", "program": "our DFT code", "known_error": "In our tests on over 100 crystals, our DFT code's and VASP's mean charges of an element differed by 0.01 e in the median, and by about 0.3 e at most, in perchlorates, where our DFT code's match a calculation with all the electrons."}, "notes": ["A Bader charge is not an oxidation state: in a salt it's usually smaller, and in an alloy it also counts how the atoms share the space.", "Our own script averages the atoms' charges, and gives any maximum of the density on a bond between two like atoms of a non-metal or metalloid to those atoms.", "The values leave out spin–orbit coupling."], "caution": "The crystal's structure or ground state is in some doubt; see the notes after the results.", "structure": {"cell": {"a": 6.342, "b": 7.87, "c": 15.09, "beta": 106.91}, "sites": [["Ta", "4e", 0.1463, 0.036, 0.2498], ["Ta", "4e", 0.3539, 0.7133, 0.2501], ["Si", "4e", 0.25, 0.1254, 0.7503], ["Te", "4e", 0.0644, 0.2364, 0.8808], ["Te", "4e", 0.116, 0.7347, 0.8806], ["Te", "4e", 0.3841, 0.5156, 0.6191], ["Te", "4e", 0.4349, 0.0152, 0.6195]], "relaxed_in": "r²SCAN+rVV10", "starting_structure": "a guess, made by putting other elements into another crystal's structure, and relaxing or resizing it with learned potentials"}, "values": {"mean_charges_e": {"Ta": 1.15, "Si": -0.11, "Te": -0.55}, "mean_basin_volumes_Å3": {"Ta": 14.9, "Si": 15.9, "Te": 33.6}}, "ground_state": {"method": "r²SCAN+rVV10", "program": "our DFT code", "energy_above_hull_meV_per_atom": 0, "magnetic_order": "none"}, "notes_on_the_results": {"notes": ["The remaining notes are on the crystal's structure and ground state.", "The ground state's band edges weren't searched for again with spin–orbit coupling, so its gap with that may be too wide.", "In r²SCAN+rVV10, a gap as narrow as this crystal's is often half the real one, or less."]}, "run_times": {"this_property": ["Our DFT code, r²SCAN+rVV10 single point with Bader charges (28 atoms, 60 k-points): 42 s on 16 vCPUs (AMD EPYC)."]}}